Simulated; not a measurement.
{"formula": "Rb2Hg2TeO6", "space_group": "C2/m", "property": "Bader charges", "method": {"name": "r²SCAN, with Bader's analysis of the density", "program": "our DFT code", "known_error": "In our tests on over 100 crystals, our DFT code's and VASP's mean charges of an element differed by 0.01 e in the median, and by about 0.3 e at most, in perchlorates, where our DFT code's match a calculation with all the electrons."}, "notes": ["A Bader charge is not an oxidation state: in a salt it's usually smaller, and in an alloy it also counts how the atoms share the space.", "Our own script averages the atoms' charges, and gives any maximum of the density on a bond between two like atoms of a non-metal or metalloid to those atoms.", "The values leave out spin–orbit coupling."], "structure": {"cell": {"a": 6.096, "b": 9.862, "c": 6.935, "beta": 112.34}, "sites": [["Rb", "4g", 0, 0.1803, 0], ["Hg", "4h", 0, 0.3322, 0.5], ["Te", "2c", 0, 0, 0.5], ["O", "4i", 0.2191, 0, 0.3492], ["O", "8j", 0.1906, 0.1406, 0.685]], "relaxed_in": "r²SCAN", "starting_structure": "a guess, made by putting other elements into a known structure and scaling its cell"}, "values": {"mean_charges_e": {"Rb": 0.87, "Hg": 1.02, "Te": 3.31, "O": -1.18}, "mean_basin_volumes_Å3": {"Rb": 24.5, "Hg": 19.7, "Te": 8.9, "O": 14.7}}, "ground_state": {"method": "r²SCAN", "program": "our DFT code", "energy_above_hull_meV_per_atom": 34, "magnetic_order": "none"}, "notes_on_the_results": {"notes": ["The basins leave out 4% of the cell, where the density is under 0.001 electrons per bohr³.", "The remaining notes are on the crystal's structure and ground state.", "At its size, the gap in r²SCAN is typically 20 to 40% too narrow, by our tests, and can be under half the real one."]}, "run_times": {"this_property": ["Our DFT code, r²SCAN single point with Bader charges (11 atoms, 192 k-points): 36 s on 4 vCPUs (Intel Xeon)."]}}